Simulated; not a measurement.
{"title": "Diffusion of Pd through TaB₂, as an interstitial", "series": ["Guests in TaB₂, between the sites", "Pd in conducting borides, oxides and phosphides, between the sites"], "method": "Plane-wave PAW DFT in our DFT code, in a neutral periodic cell of the ideal crystal, of fixed size, at 0 K, with no zero-point energy or spin–orbit coupling. The learned potentials PET-MAD-S 1.6 and PET-OMat-S 1.0 proposed starting structures, and give none of the values. r²SCAN relaxed them with quicker settings: a 2×2×2 k-mesh, a smearing of 0.2 eV, coarser grids, larger cores for a host's late metals, and plane waves that fade out around 390 eV. r²SCAN's energies are single points at those structures, on a 6×6×5 mesh (interpolated from a coarser one) with that cutoff at 390 eV and a search for lower electronic and magnetic states, and are extrapolated from a smearing of 0.1 eV to none. PBEsol, RPBE and optB86b-vdW gave single points on the coarse mesh, with spin only where r²SCAN has moments and with those structures stretched to each one's own lattice, and take r²SCAN's correction for the mesh. Tantalum has 13 valence electrons.", "search": "As the barrier was high, each potential led a search of its own. In the one that is kept, the potential found 18 forms and tried 108 paths between them. Over both, r²SCAN made 92 relaxations, screened the saddles that could matter by single points, and made 72 climbing-image elastic bands, from bent starts. No saddle's vibrations were calculated. The search lets the guest push out a host atom that stays near, but adds no other defect to the ideal crystal. This is diffusion through the perfect lattice, while in a real film grain boundaries are often much faster.", "definitions": "The migration barrier is the highest saddle of the lowest path found on which the guest can travel without end, over the defect's lowest form. The highest saddle over the guest's own element is the solution energy plus the barrier. The guest comes from face-centred cubic Pd. A relaxation volume is by how much the defect would swell the crystal at a fixed shape (which the bulk modulus also assumes), and directions are on the conventional cell's three axes.", "known_errors": "Interstitials' barriers in compounds haven't been checked against measurements. In tests, a final mesh 1.6 times as dense moved 9 barriers by 0.01 eV on average (0.4% of their size, and 0.03 eV at most), and 21 vacancies' formation energies by 0.03 eV on average (1.4% of their size, and 0.13 eV at most). Cells of twice the size moved 14 barriers by 0.09 eV on average (3.0% of their size, and 0.39 eV at most), and 12 vacancies' formation energies by 0.07 eV on average (2.3% of their size, and 0.29 eV at most). VASP in our DFT code's place moved 7 barriers by 0.01 eV on average (0.3% of their size, and 0.02 eV at most), and 4 vacancies' formation energies by 0.01 eV on average (0.3% of their size, and 0.02 eV at most). The search can miss a lower path or form. Of 53 routes that a test searched again, twice as hard and with other potentials, 4 ended with a saddle or a resting form over 0.1 eV lower, and 2 with one that much higher, by up to 23% of the barrier. ", "host": {"name": "TaB₂", "structure": "AlB₂ type", "space_group": "P6/mmm (191)", "r²SCAN lattice constants, Å": [3.09, 3.09, 3.304], "r²SCAN bulk modulus, GPa": 315, "supercell": "192 sites, at least 12.36 Å from their images", "formation energy, eV per atom": {"r²SCAN": -0.68, "PBEsol": -0.71, "RPBE": -0.63, "optB86b-vdW": -0.66}, "r²SCAN mean Bader charges, e": {"Ta": 1.53, "B": -0.76}}, "values": {"migration barrier, eV": {"r²SCAN": 4.31, "PBEsol": 4.22, "RPBE": 4.19, "optB86b-vdW": 4.13}, "solution energy, eV": {"r²SCAN": 6.64, "PBEsol": 6.7, "RPBE": 6.35, "optB86b-vdW": 6.49}, "highest saddle over the guest's own element, eV": {"r²SCAN": 10.95, "PBEsol": 10.92, "RPBE": 10.53, "optB86b-vdW": 10.62}, "directions": "That barrier is for travel within the (0 0 1) plane or any equivalent.", "migration barrier in all three dimensions (an upper bound), eV": {"r²SCAN": 4.35, "PBEsol": 4.22, "RPBE": 4.21, "optB86b-vdW": 4.17}, "with the guest never resting on a host atom's site": {"lowest such form over the lowest of all, eV": {"r²SCAN": 4.16, "PBEsol": 4.05, "RPBE": 4.03, "optB86b-vdW": 3.98}, "migration barrier from that form, eV": {"r²SCAN": 0.15, "PBEsol": 0.16, "RPBE": 0.16, "optB86b-vdW": 0.15}}, "agreement": "r²SCAN, PBEsol, RPBE and optB86b-vdW put the migration barrier from 4.13 to 4.31 eV, a spread of 4% of r²SCAN's value."}, "rates": {"about": "Each is log₁₀ of a rate in s⁻¹, as ν exp(−E/kT) with that functional's energy. ν is 1.4 THz, the frequency in a sine-shaped well of the limiting hop's r²SCAN height, length and mass. That leaves out the entropy and the number of equivalent hops, which can add two or more decades, and an error of 0.1 eV is 0.75 decades at 400 °C.", "one interstitial's passages over the highest saddle": {"100 °C": {"r²SCAN": -46.1, "PBEsol": -44.8, "RPBE": -44.4, "optB86b-vdW": -43.6}, "400 °C": {"r²SCAN": -20.1, "PBEsol": -19.4, "RPBE": -19.2, "optB86b-vdW": -18.8}, "800 °C": {"r²SCAN": -8.1, "PBEsol": -7.7, "RPBE": -7.5, "optB86b-vdW": -7.2}}}, "the lowest form, in r²SCAN": {"form": "The guest is on a site of B, 0.02 Å from its centre. Empty or shared site: B (1.8 Å from the guest). An atom of B (2.1 Å from the guest) lies off the sites, 1.55 Å from an atom of B. An atom of B (2.1 Å from the guest) lies off the sites, 1.55 Å from an atom of B.", "guest's nearest atoms' distances, Å": {"B": [2.0, 2.0, 2.08, 2.08]}, "guest's moment, μB": 0.0, "relaxation volume, Å³": 24.8, "atoms around the guest (x y z from it, Å)": "B -1.72 1.03 0.00; B 1.72 1.03 0.00; B 0.00 -1.93 -0.77; B 0.00 -1.93 0.78; Ta 0.00 1.90 -1.79; Ta 0.00 1.90 1.79; Ta -1.65 -0.90 1.87; Ta 1.65 -0.90 1.87; Ta 1.65 -0.90 -1.87; Ta -1.65 -0.90 -1.87; B -1.42 -2.63 0.00; B 1.42 -2.63 0.00; B -3.10 0.02 0.00; B 3.10 0.02 0.00; B 1.57 2.72 0.00; B -1.57 2.72 0.00; B 0.00 0.02 -3.34; B 0.00 0.02 3.34"}, "the highest saddle, in r²SCAN": {"on a hop in which": "the guest moves 1.76 Å", "guest's nearest atoms' distances, Å": {"B": [2.04, 2.04, 2.16, 2.16], "Ta": [2.24, 2.24, 2.55]}, "guest's Bader charge, e": -0.63, "guest's Bader volume, Å³": 12.8, "guest's moment, μB": 0.0, "relaxation volume, Å³": 27.0, "atoms around the guest (x y z from it, Å)": "B 0.55 -0.30 -1.94; B 0.55 -0.30 1.94; B -1.03 0.61 -1.80; B -1.03 0.61 1.80; Ta -1.45 -1.71 0.00; Ta 0.74 2.12 0.00; Ta 2.21 -1.27 0.00; B 0.49 -2.10 -1.71; B 0.49 -2.10 1.71; B 2.08 0.64 -1.71; B 2.08 0.64 1.71; Ta -2.54 1.48 0.00; B -2.58 -0.32 -1.70; B -2.58 -0.32 1.71; B -1.00 2.42 -1.71; B -1.00 2.42 1.71"}, "path": {"about": "Energies here are r²SCAN's with the quicker settings, over form A, which is the lowest with the final ones. These hops can be repeated without end, and each round advances the guest by 1.55 Å along [1 0 0] on average.", "forms": {"A": {"energy, eV": 0.0, "form": "The guest is on a site of B, 0.02 Å from its centre. Empty or shared site: B (1.8 Å from the guest). An atom of B (2.1 Å from the guest) lies off the sites, 1.55 Å from an atom of B. An atom of B (2.1 Å from the guest) lies off the sites, 1.55 Å from an atom of B."}, "B": {"energy, eV": 4.17, "form": "The guest lies off the sites, 1.3 Å from the nearest."}}, "hops": [{"from": "B", "to": "B", "in which": "the guest moves 1.76 Å", "top, eV": 4.3}]}, "notes_on_the_results": {"doubts": ["In r²SCAN this ideal crystal would gain by forming vacancies at any chemical potentials, so a real one probably differs from it, and nothing is given for an equilibrium."]}, "run_times": ["r²SCAN relaxation of the perfect supercell, in our DFT code (192 atoms): 106 s on 16 vCPUs (AMD EPYC).", "r²SCAN single points at the full cutoff, on the fine mesh with a search for lower electronic states, and on the coarse mesh, in our DFT code (192 atoms): 793 s on 16 vCPUs (AMD EPYC).", "single points in PBEsol, RPBE, optB86b-vdW, in our DFT code (192 atoms): 202 s on 8 vCPUs (AMD EPYC).", "relaxations of a reference crystal or molecule in each functional, in our DFT code, 8 runs (1 to 36 atoms): 5 to 49 s each on 8 vCPUs (AMD EPYC, Intel Xeon).", "a search for forms and paths with the learned potential PET-OMat-S 1.0, which only proposes structures (193 atoms): 5,631 s on 8 vCPUs (AMD EPYC).", "a stretch of the search for the lowest path, which is many r²SCAN relaxations and elastic bands, in our DFT code, 2 runs (193 atoms): 1,305 to 1,719 s each on one H100.", "a search for forms and paths with the learned potential PET-MAD-S 1.6, which only proposes structures (193 atoms): 4,272 s on 8 vCPUs (Intel Xeon).", "r²SCAN single points at the full cutoff, on the fine mesh with a search for lower electronic states, and on the coarse mesh, in our DFT code, 6 runs (193 atoms): 35 to 47 s each on one H100.", "single points in PBEsol, RPBE, optB86b-vdW, in our DFT code (193 atoms): 35 s on one H100."]}